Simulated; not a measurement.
{"material": "I-42d AgAlSe₂(110) on R-3m RbHoO₂(10-11)", "family": "junctions of semiconductors and insulators", "design": {"substrate": "RbHoO2", "film": "AgAlSe2", "fit": 1}, "method": "One abrupt interface between two stoichiometric slabs in vacuum, at 0 K, with the film strained to the substrate. Indices are on the axes of each space group's standard setting. Each crystal was relaxed beforehand in r²SCAN+rVV10 in VASP. The learned potential PET-MAD ranked its faces and endings, and with D3 chose the arrangement, and but for magnetic metals and some other magnets set the film's thinning and inner displacements and each slab's far face, which DFT holds as they are. r²SCAN+rVV10 in our DFT code (PAW, 480 eV, dipole correction) relaxed up to 6 Å on each side of the interface, and the same atoms of each slab alone, for up to three pairs of endings. The values are those of the pair with the highest work of separation less the cost of its two cuts, which is the potential's less what the bare slabs gain in DFT. Band edges are those of the unstrained bulk crystals in HSE06, plus any spin–orbit shift from r²SCAN in VASP, lined up by the atoms' potentials in each slab's middle, and followed to the interface along any field there.", "check_against_measurements": {"summary": "The valence offsets were compared with published measurements on 103 pairs, whatever face was measured, and the conduction offsets on 40, many of them derived from measured gaps. They were 0.91 and 0.93 eV off (root mean square). Half of the valence offsets were within 0.38 eV, but 19 missed by over 1 eV, and the worst by 3.9 eV. Sorted afterwards, those with a face that is said to be made neutral by a partly filled plane, or with a warning of a field, did no better than predicting no change, and those with a gap of over 6 eV were about 1.2 eV off. The work and the dipole are unchecked. About a fifth of the library was added after this comparison: most of its magnets, ordered alloys and semimetals, every crystal of over 24 atoms, and those with Pr, Nd or a noble gas.", "properties": {"valence offset": {"bar": "missed, with a mean error in a change of 0.92 eV, against a bar of 0.35 and 1.76 for predicting no change", "least_change_taken_as_resolved": "0.95 eV"}, "conduction offset": {"bar": "missed, with a mean error in a change of 0.70 eV, against a bar of 0.35 and 1.42 for predicting no change", "least_change_taken_as_resolved": "0.95 eV"}}}, "known_limit": "Where our DFT code holds a lanthanide's 4f shell in the core, it uses pslibrary's PAW files with an added f projector. That projector was set by agreement with VASP, so a repeat in VASP isn't wholly independent. Our DFT code often warns that a k-mesh, which is shifted off Γ, lacks the crystal's symmetry. For 107 bulk crystals with that warning, the HSE06 gaps were within 0.1 eV of VASP's. Its effect on the slabs is untested.", "warnings": ["The 4f electrons of Ho are held in the core, as for a trivalent atom, by pslibrary's PAW files with an added f projector that was set by agreement with VASP.", "Nothing tests how far the two crystals would react in time, or whether this interface could be grown. Other faces, endings or oxygen contents can give very different values."], "caution": "Some of these results are doubtful; see the notes after them.", "substrate": {"formula": "RbHoO2", "space_group": "R-3m", "lattice_lengths_A": [3.446, 3.446, 19.424], "face": "(10-11)", "cells_in_the_ending": 2, "outer_planes_before_relaxing": "Rb, O₂ at 0.7 Å, Ho₂ at 1.5 Å, O₂ at 2.3 Å", "on_the_relaxed_bare_face": "each element's outermost atom lies at a depth of 0.0 Å for Rb, 1.4 Å for O and 2.2 Å for Ho", "hse06_gap_eV": 5.06, "r2scan_rvv10_gap_without_spin_orbit_coupling_eV": 4.07, "spin_orbit_coupling_included": true, "bare_ionisation_energy_eV": 3.98, "bare_electron_affinity_eV": -1.08}, "film": {"formula": "AgAlSe2", "space_group": "I-42d", "lattice_lengths_A": [5.976, 5.976, 10.875], "face": "(110)", "cells_in_the_ending": 1, "outer_planes_before_relaxing": "AgAlSe, Se at 0.3 Å, AgAlSe at 2.2 Å, Se at 2.4 Å", "on_the_relaxed_bare_face": "each element's outermost atom lies at a depth of 0.0 Å for Se, 1.2 Å for Ag and 1.2 Å for Al", "note": "The lattice lengths are the unstrained crystal's, and the bare levels the strained film's.", "hse06_gap_eV": 2.31, "r2scan_rvv10_gap_without_spin_orbit_coupling_eV": 1.78, "spin_orbit_coupling_included": true, "bare_ionisation_energy_eV": 6.36, "bare_electron_affinity_eV": 4.04}, "fit": "1 cell of AgAlSe₂(110) on 2 of RbHoO₂(10-11), with [1-1-1] along [01-1-1], in 45.1 Å² and 92 atoms; the film is strained by +0.1% and −1.8% in the plane and +0.9% along its normal", "values": {"valence_offset_eV": 0.95, "conduction_offset_eV": -1.81, "work_of_separation_J_per_m2": 1.39, "shortest_distance_across_A": 1.73, "interface_dipole_eV": 3.32, "alignment": "straddling (type I), with the lower conduction edge in AgAlSe₂ and the higher valence edge in AgAlSe₂"}, "standard_errors": {}, "definitions": {"valence_offset_eV": "The film's valence edge less the substrate's.", "conduction_offset_eV": "The film's conduction edge less the substrate's.", "work_of_separation_J_per_m2": "The energy to part the interface into two relaxed slabs, with the film still strained.", "shortest_distance_across_A": "The shortest distance between an atom of the substrate and one of the film.", "interface_dipole_eV": "How far joining raises the film's levels against the substrate's, from where a common vacuum level puts them."}, "search": ["the learned potential PET-MAD, with D3's dispersion, relaxed 32 placings, and has a work of separation of 1.43 J/m² for this one", "RbHoO₂(10-11) is made neutral by a partly filled outer plane, and ends, before relaxing and in 2 cells of its face, in Rb, O₂ at 0.7 Å, Ho₂ at 1.5 Å, O₂ at 2.3 Å", "AgAlSe₂ ends, before relaxing and in one cell of its face, in AgAlSe, Se at 0.3 Å, AgAlSe at 2.2 Å, Se at 2.4 Å", "the potential has no spin, and was given Y in place of Ho"], "other_endings": [], "bonding": "shortest distance across 1.73 Å (Al–O, the film's atom first); contacts within 1.17 times their covalent radii and 0.7 Å of both atoms' shortest: Al–O 2.2 per nm² at 1.73 Å, Ag–Rb 2.2 per nm² at 3.25 Å, Se–Rb 11.1 per nm² at 3.35–3.66 Å, Se–Ho 4.4 per nm² at 3.52–3.53 Å, Al–Rb 2.2 per nm² at 3.91 Å", "structure": {"cell_A": [[-1.723, 6.551, 0.0], [-6.891, 0.0, 0.0], [0.0, 0.0, 56.0]], "symbols": "Rb O O Ho Ho O O Rb Rb O O Ho Ho O O Rb Rb O O Ho Ho O O Rb Rb O O Ho Ho O O Rb Rb O O Ho Ho O O Rb Rb O O Ho Ho O O Rb Rb O O Ho Ho O O Rb Se Ag Al Se Se Ag Al Se Se Ag Al Se Se Ag Al Se Se Ag Al Se Se Ag Al Se Se Ag Al Se Se Ag Al Se Se Ag Al Se", "substrate_atoms": 56, "positions_from_the_learned_potential_A": [[-6.89, 4.53, 7.58], [-5.23, 5.76, 9.27], [-1.66, 5.8, 9.25], [-1.73, 0.21, 10.14], [-5.16, 0.32, 10.22], [-6.92, 1.62, 10.93], [-3.42, 1.61, 10.94], [-5.16, 3.8, 11.31], [-1.73, 3.79, 11.26], [-3.44, 6.04, 12.21], [-6.89, 6.06, 12.25], [-6.9, 0.82, 13.06], [-3.44, 0.82, 13.06], [-5.17, 2.07, 13.88], [-1.72, 2.07, 13.88], [-3.45, 4.29, 14.54], [-6.89, 4.29, 14.54], [-1.72, 6.51, 15.21], [-5.17, 6.51, 15.21], [-5.17, 1.24, 16.02], [-1.72, 1.24, 16.02], [-3.45, 2.51, 16.83], [-6.89, 2.51, 16.83], [-1.72, 4.74, 17.49], [-5.17, 4.74, 17.49], [-5.17, 0.41, 18.15], [-1.72, 0.41, 18.15], [-3.45, 1.69, 18.96], [-6.89, 1.69, 18.96], [-1.72, 2.97, 19.78], [-5.17, 2.97, 19.78], [-6.89, 5.19, 20.44], [-3.45, 5.19, 20.44], [-3.45, 0.87, 21.1], [-6.89, 0.87, 21.1], [-1.72, 2.14, 21.91], [-5.17, 2.14, 21.91], [-6.89, 3.42, 22.72], [-3.45, 3.42, 22.72], [-5.17, 5.64, 23.39], [-1.72, 5.64, 23.39], [-1.74, 1.32, 24.04], [-5.15, 1.3, 24.06], [-6.88, 2.57, 24.89], [-3.45, 2.57, 24.86], [-5.19, 3.81, 25.73], [-1.7, 3.9, 25.69], [-3.44, 6.14, 26.3], [-6.84, 6.12, 26.91], [-6.95, 1.82, 27.02], [-3.37, 1.76, 27.05], [-5.11, 2.99, 27.83], [-1.78, 3.17, 27.75], [-3.52, 4.36, 28.24], [-6.81, 4.01, 28.98], [-1.72, 0.06, 29.68], [-2.41, 3.9, 48.42], [-3.01, 1.68, 47.28], [-7.55, 4.78, 47.26], [-5.34, 0.49, 47.74], [-5.96, 3.77, 45.83], [-3.27, 4.45, 46.02], [-6.19, 1.39, 45.72], [-1.53, 0.54, 45.48], [-5.02, 0.64, 43.75], [-7.05, 4.56, 43.55], [-2.74, 1.31, 43.58], [-2.64, 3.69, 43.48], [-1.75, 0.41, 41.62], [-6.16, 1.29, 41.48], [-3.58, 4.59, 41.46], [-5.86, 3.9, 41.3], [-2.41, 3.9, 39.49], [-2.72, 1.29, 39.32], [-7.03, 4.59, 39.34], [-5.19, 0.41, 39.18], [-6.06, 3.68, 37.35], [-3.58, 4.56, 37.21], [-6.17, 1.31, 37.19], [-1.55, 0.62, 37.04], [-5.02, 0.64, 35.18], [-6.89, 4.54, 34.94], [-2.73, 1.35, 35.13], [-2.53, 3.71, 34.99], [-1.65, 0.43, 33.2], [-6.12, 1.34, 32.78], [-3.51, 4.6, 33.01], [-5.79, 4.0, 32.58], [-2.28, 3.86, 31.14], [-3.54, 1.62, 31.83], [-6.99, 4.72, 30.55], [-5.29, 0.55, 30.28]], "relaxed_positions_A": [[-6.89, 4.53, 7.58], [-5.23, 5.76, 9.27], [-1.66, 5.8, 9.25], [-1.73, 0.21, 10.14], [-5.16, 0.32, 10.22], [-6.92, 1.62, 10.93], [-3.42, 1.61, 10.94], [-5.16, 3.8, 11.31], [-1.73, 3.79, 11.26], [-3.44, 6.04, 12.21], [-6.89, 6.06, 12.25], [-6.9, 0.82, 13.06], [-3.44, 0.82, 13.06], [-5.17, 2.07, 13.88], [-1.72, 2.07, 13.88], [-3.45, 4.29, 14.54], [-6.89, 4.29, 14.54], [-1.72, 6.51, 15.21], [-5.17, 6.51, 15.21], [-5.17, 1.24, 16.02], [-1.72, 1.24, 16.02], [-3.45, 2.51, 16.83], [-6.89, 2.51, 16.83], [-1.72, 4.74, 17.49], [-5.17, 4.74, 17.49], [-5.17, 0.41, 18.15], [-1.72, 0.41, 18.15], [-3.45, 1.69, 18.96], [-6.89, 1.69, 18.96], [-1.72, 2.97, 19.78], [-5.17, 2.97, 19.78], [-6.89, 5.19, 20.44], [-3.45, 5.19, 20.44], [-3.45, 0.87, 21.1], [-6.89, 0.87, 21.1], [-1.72, 2.14, 21.91], [-5.17, 2.14, 21.91], [-6.89, 3.42, 22.72], [-3.45, 3.42, 22.72], [-5.17, 5.64, 23.39], [-1.72, 5.64, 23.39], [-1.74, 1.34, 24.02], [-5.15, 1.31, 24.05], [-6.88, 2.57, 24.86], [-3.45, 2.57, 24.83], [-5.19, 3.81, 25.7], [-1.7, 3.89, 25.66], [-3.45, 6.15, 26.27], [-6.86, 6.14, 26.86], [-6.94, 1.82, 26.96], [-3.37, 1.77, 27.01], [-5.11, 3.01, 27.75], [-1.78, 3.16, 27.68], [-3.5, 4.35, 28.19], [-6.82, 3.99, 28.92], [-1.73, 0.05, 29.61], [-2.41, 3.9, 48.4], [-3.01, 1.69, 47.26], [-7.55, 4.78, 47.24], [-5.34, 0.49, 47.72], [-5.95, 3.77, 45.81], [-3.27, 4.45, 46.0], [-6.18, 1.4, 45.7], [-1.52, 0.54, 45.46], [-5.01, 0.64, 43.73], [-7.05, 4.57, 43.53], [-2.74, 1.31, 43.56], [-2.64, 3.69, 43.46], [-1.74, 0.41, 41.6], [-6.16, 1.29, 41.46], [-3.58, 4.59, 41.44], [-5.85, 3.9, 41.28], [-2.41, 3.9, 39.47], [-2.71, 1.29, 39.3], [-7.02, 4.59, 39.32], [-5.19, 0.41, 39.16], [-6.05, 3.69, 37.33], [-3.58, 4.57, 37.19], [-6.16, 1.32, 37.17], [-1.55, 0.63, 37.02], [-5.01, 0.65, 35.16], [-6.88, 4.53, 34.89], [-2.72, 1.35, 35.1], [-2.53, 3.72, 34.96], [-1.68, 0.43, 33.15], [-6.14, 1.29, 32.76], [-3.5, 4.58, 32.97], [-5.77, 3.96, 32.53], [-2.28, 3.83, 31.1], [-3.57, 1.61, 31.78], [-7.0, 4.7, 30.49], [-5.31, 0.52, 30.23]], "largest_force_eV_per_A": 0.066}, "notes_on_the_results": {"warnings": ["Alone, the slab of RbHoO₂ has states deep in its gap, as a face that isn't fully reconstructed does. Its bare levels, the dipole and the work may therefore be far from a real surface's, and so may the line-up where the crystals hardly bond.", "The joined cell has rearranged, moving an atom of Rb in RbHoO₂ by 1.8 Å and an atom of Ag in AgAlSe₂ by 1.4 Å, and another search could end elsewhere."]}, "run_times": ["structure search with the learned potential PET-MAD and D3 (92 atoms): 264 s on 16 vCPUs (AMD EPYC).", "r²SCAN+rVV10 potentials and edges of a bulk crystal in our DFT code, 2 runs (4 to 8 atoms): 5 to 6 s each on 16 vCPUs (AMD EPYC).", "HSE06 band edges of a bulk crystal in our DFT code (4 atoms): 18 s on 16 vCPUs (AMD EPYC).", "HSE06 band edges of a bulk crystal in our DFT code (8 atoms): 9 s on 16 vCPUs (AMD EPYC).", "r²SCAN+rVV10 relaxation of a slab in our DFT code, 3 runs (36 to 92 atoms): 129 to 1,040 s each on 16 vCPUs (Intel Xeon).", "r²SCAN+rVV10 single point of a slab in our DFT code, 3 runs (36 to 92 atoms): 75 to 441 s each on 16 vCPUs (Intel Xeon)."]}